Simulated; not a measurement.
{"title": "Ar dissolved in Pt, between its sites and at its vacancies", "series": ["Ar in elemental metals, at vacancies", "Ar in elemental metals, between the sites", "Light impurities in Pt, at vacancies", "Light impurities in Pt, between the sites"], "method": "Plane-wave PAW DFT in VASP 6.6.1, in a neutral periodic cell of the ideal crystal, of fixed size, with no spin–orbit coupling. The supercells have no spin, though PBEsol tested the guest's main structures for a moment. The learned potentials PET-OMat-S 1.0 and PET-MAD-S 1.6 proposed structures and shaped the optimiser's steps, and give none of the values. r²SCAN relaxed them with quicker settings: a coarse 2×2×2 k-mesh, a smearing of 0.2 eV, a cutoff of 400 eV, and softer PAW datasets, some with fewer semicore shells. Those also gave the guest's force constants, by central differences with the host held still. Its final energies are single points at 500 eV, with the recommended or harder datasets, on a 5×5×5 mesh in the coarse mesh's density (Harris's energy), extrapolated from a smearing of 0.1 eV to none. For those each structure was given any symmetry that it had within 0.1 Å, and stretched to those datasets' lattice, which was relaxed at 800 eV. r²SCAN+rVV10, PBEsol and RPBE gave single points at those structures on the coarse mesh, stretched to each one's own lattice (for r²SCAN+rVV10 only to first order, by the pressure), and take r²SCAN's correction for the mesh and its force constants. Each relaxed its own gases and elements.", "search": "Each potential relaxed the guest from starts all over the crystal and within 2.8 Å of each vacancy, and shook the lowest forms. r²SCAN screened the unlike low ones by single points, and relaxed the likeliest. A lower form can be missed, and the guest meets no other defect or guest. Twenty random cases were searched again, harder and from another seed but with the same potentials. They gave no lower interstitial, and one trap that was 0.04 eV lower. ", "definitions": "A solution energy is that of putting one guest atom in the crystal, in the lowest form found, and is positive where that costs energy. It's static unless it has the zero-point energies, of the guest and the gas alone. At a vacancy the guest may take the empty site or lie beside it, and the removed atom joins the host. A binding energy is that gained when an interstitial guest meets a vacancy that is already there. A solubility is the guests per host atom in equilibrium with 1 bar of each named gas, for an ideal gas and guests that don't meet. Above about −2 it only says how far the guest's activity must fall for the solution to be dilute, and any compound that the guest forms with the host would cap it. Values at a temperature count the guest's own harmonic vibrations and its equivalent places, but not the host's vibrations, expansion, melting or changes of phase, which can be worth a decade or two. A relaxation volume is the defect's swelling of the crystal at a fixed shape: the rise in the cell's pressure times its volume, over the bulk modulus for an even scaling of the perfect crystal. A free crystal's can differ much where the crystal is anisotropic or its atoms shift under pressure, and a small one even in sign. The strain energy is roughly what the even swelling would release, and hasn't been taken off.", "known_errors": "We found no sound measurement for this sort of guest and host, so these values are unchecked. In tests, a still finer mesh moved solution and binding energies by up to 0.07 eV (6%) in eight cases, harder datasets at 600 eV by up to 0.04 eV (1%) in six, and a self-consistent density moved five solution energies by up to 0.03 eV (1%). Seventeen metals' vacancies were within 3% of a second program's. The fine mesh's own correction can be 0.6 eV (20 to 60%), so the other methods, which borrow it, aren't wholly independent. The cell's size wasn't tested. Relaxation volumes come from the coarse mesh, and were up to 12% off for five interstitials, and probably about 20% for copper's vacancy, though one doubtful test gave 50%.", "doubts": ["In tests with spin in another program, r²SCAN gave this crystal moments, alone or around a vacancy, which are probably an error of that functional. These runs leave them out.", "Some of these results are doubtful; see the notes after them."], "host": {"name": "Pt", "structure": "face-centred cubic", "space_group": "Fm-3m (225)", "r²SCAN lattice constants, Å": [3.944, 3.944, 3.944], "r²SCAN bulk modulus, under a uniform stretch with no relaxation, GPa": 271, "supercell": "108 sites, about 12 Å or more from their images"}, "forms": {"as an interstitial": {"solution energy, eV": {"from Ar gas": {"static": {"r²SCAN": 10.51, "r²SCAN+rVV10": 10.71, "PBEsol": 11.16, "RPBE": 10.27}, "with zero-point energies": {"r²SCAN": 10.55, "r²SCAN+rVV10": 10.76, "PBEsol": 11.2, "RPBE": 10.31}}}, "agreement": "r²SCAN, r²SCAN+rVV10, PBEsol and RPBE put the static solution energy from Ar gas from 10.27 to 11.16 eV, a spread of 8% of r²SCAN's value.", "log₁₀ of the solubility in this form": {"under Ar": {"100 °C": {"r²SCAN": -148.2, "r²SCAN+rVV10": -150.9, "PBEsol": -156.9, "RPBE": -144.9}, "400 °C": {"r²SCAN": -84.8, "r²SCAN+rVV10": -86.3, "PBEsol": -89.6, "RPBE": -83.0}, "800 °C": {"r²SCAN": -55.3, "r²SCAN+rVV10": -56.3, "PBEsol": -58.4, "RPBE": -54.2}}}, "r²SCAN's lowest form": {"form": "The guest is on a site of Pt, 0.16 Å from its centre. An atom of Pt (3.0 Å from the guest) lies off the sites, or shares one.", "guest's nearest atoms' distances, Å": {"Pt": [2.87, 2.87, 2.87, 2.92, 2.92, 2.92, 2.92, 2.92, 2.92, 2.95, 2.95, 2.95, 3.04]}, "guest's Bader charge, e": -0.05, "guest's Bader volume, Å³": 14.1, "quanta of the guest's vibrations, meV": [28, 28, 30], "relaxation volume, Å³": 39.1, "strain energy of the fixed cell, eV": 0.78, "atoms around the guest (x y z from it, Å)": "Pt 1.98 -0.65 1.98; Pt -0.65 1.98 1.98; Pt 1.98 1.98 -0.65; Pt -0.17 -2.18 1.93; Pt 1.93 -2.18 -0.17; Pt -2.18 -0.17 1.93; Pt 1.93 -0.17 -2.18; Pt -2.18 1.93 -0.17; Pt -0.17 1.93 -2.18; Pt -2.08 -2.08 -0.10; Pt -0.10 -2.08 -2.08; Pt -2.08 -0.10 -2.08; Pt 1.76 1.76 1.76"}}, "at a vacancy": {"lone vacancy's formation energy, eV": {"r²SCAN": 0.59, "r²SCAN+rVV10": 0.74, "PBEsol": 0.83, "RPBE": 0.54}, "solution energy, with the making of the vacancy, eV": {"from Ar gas": {"static": {"r²SCAN": 5.76, "r²SCAN+rVV10": 5.69, "PBEsol": 5.76, "RPBE": 5.96}, "with zero-point energies": {"r²SCAN": 5.8, "r²SCAN+rVV10": 5.73, "PBEsol": 5.8, "RPBE": 6.0}}}, "binding energy, eV": {"static": {"r²SCAN": 5.34, "r²SCAN+rVV10": 5.77, "PBEsol": 6.24, "RPBE": 4.84}, "with zero-point energies": {"r²SCAN": 5.34, "r²SCAN+rVV10": 5.76, "PBEsol": 6.23, "RPBE": 4.84}}, "agreement": "r²SCAN, r²SCAN+rVV10, PBEsol and RPBE put the static binding energy from 4.84 to 6.24 eV, a spread of 26% of r²SCAN's value.", "log₁₀ of the vacancies per host atom that would trap half of the guests": {"100 °C": {"r²SCAN": -71.2, "r²SCAN+rVV10": -76.9, "PBEsol": -83.3, "RPBE": -64.5}, "400 °C": {"r²SCAN": -39.1, "r²SCAN+rVV10": -42.2, "PBEsol": -45.8, "RPBE": -35.3}, "800 °C": {"r²SCAN": -24.2, "r²SCAN+rVV10": -26.2, "PBEsol": -28.4, "RPBE": -21.8}}, "log₁₀ of the solubility in this form, with vacancies in equilibrium": {"under Ar": {"100 °C": {"r²SCAN": -84.9, "r²SCAN+rVV10": -83.9, "PBEsol": -84.9, "RPBE": -87.6}, "400 °C": {"r²SCAN": -50.1, "r²SCAN+rVV10": -49.6, "PBEsol": -50.1, "RPBE": -51.6}, "800 °C": {"r²SCAN": -33.9, "r²SCAN+rVV10": -33.6, "PBEsol": -33.9, "RPBE": -34.9}}}, "in r²SCAN": {"form": "The guest is on a site of Pt, 0.0 Å from its centre.", "guest's nearest atoms' distances, Å": {"Pt": [2.85, 2.85, 2.85, 2.85, 2.85, 2.85, 2.85, 2.85, 2.85, 2.85, 2.85, 2.85]}, "guest's Bader charge, e": -0.05, "guest's Bader volume, Å³": 13.5, "quanta of the guest's vibrations, meV": [29, 29, 29], "relaxation volume, Å³": 6.7, "strain energy of the fixed cell, eV": 0.02, "atoms around the guest (x y z from it, Å)": "Pt 2.01 0.00 2.01; Pt 2.01 0.00 -2.01; Pt -2.01 0.00 2.01; Pt -2.01 0.00 -2.01; Pt 0.00 2.01 2.01; Pt 0.00 2.01 -2.01; Pt 2.01 2.01 0.00; Pt -2.01 2.01 0.00; Pt 0.00 -2.01 2.01; Pt 0.00 -2.01 -2.01; Pt 2.01 -2.01 0.00; Pt -2.01 -2.01 0.00"}}}, "notes_on_the_results": {"doubts": ["The fixed cell holds 0.78 eV of strain with the lowest interstitial, and in a larger one its energy would probably be lower by half of that or more."]}, "run_times": ["a perfect crystal, relaxed in r²SCAN in VASP, 3 runs (1 atoms): 50 to 105 s each on 32 vCPUs (AMD EPYC).", "a perfect crystal, relaxed in PBEsol in VASP, 2 runs (1 atoms): 38 to 56 s each on 32 vCPUs (AMD EPYC).", "a perfect crystal, relaxed in RPBE in VASP, 2 runs (1 atoms): 44 to 72 s each on 32 vCPUs (AMD EPYC).", "a perfect crystal, relaxed in r²SCAN+rVV10 in VASP, 2 runs (1 atoms): 81 to 87 s each on 32 vCPUs (AMD EPYC).", "a reference gas, relaxed in r²SCAN in VASP, with its vibrations (1 atoms): 55 s on 16 vCPUs (AMD EPYC).", "a reference gas, relaxed in PBEsol in VASP, with its vibrations (1 atoms): 25 s on 16 vCPUs (Intel Xeon).", "a reference gas, relaxed in RPBE in VASP, with its vibrations (1 atoms): 31 s on 16 vCPUs (AMD EPYC).", "a reference gas, relaxed in r²SCAN+rVV10 in VASP, with its vibrations (1 atoms): 80 s on 16 vCPUs (Intel Xeon).", "single points in r²SCAN and r²SCAN+rVV10 in VASP, with Bader charges by critic2, and r²SCAN's levels on the fine mesh, 7 runs (107 to 109 atoms): 2,286 to 8,401 s each on 32 vCPUs (AMD EPYC, Intel Xeon).", "a PBEsol single point in VASP, on the coarse mesh, 7 runs (107 to 109 atoms): 720 to 1,705 s each on 16 vCPUs (AMD EPYC, Intel Xeon).", "a RPBE single point in VASP, on the coarse mesh, 7 runs (107 to 109 atoms): 695 to 1,082 s each on 16 vCPUs (AMD EPYC, Intel Xeon).", "a search for forms and paths with the learned potential PET-OMat-S 1.0, which only proposes structures (109 atoms): 489 s on 8 vCPUs (AMD EPYC).", "a search for forms and paths with the learned potential PET-MAD-S 1.6, which only proposes structures (109 atoms): 1,161 s on 8 vCPUs (AMD EPYC).", "the choice of the next runs, with any further paths from the learned potential PET-OMat-S 1.0, 11 runs: 2 to 78 s each on 4 vCPUs (AMD EPYC, Intel Xeon).", "a r²SCAN single point in VASP, to screen a proposed structure, 32 runs (107 to 109 atoms): 633 to 1,792 s each on 16 vCPUs (AMD EPYC, Intel Xeon).", "a r²SCAN relaxation in VASP, with the guest's force constants, 2 runs (108 to 109 atoms): 3,103 to 3,779 s each on 32 vCPUs (AMD EPYC).", "a r²SCAN search for a saddle in VASP, with the guest's force constants and a descent to its ends, 5 runs (109 atoms): 2,486 to 12,089 s each on 32 vCPUs (AMD EPYC, Intel Xeon).", "a r²SCAN search for a saddle in VASP, from an elastic band, with the guest's force constants and a descent to its ends, 3 runs (109 atoms): 5,728 to 11,613 s each on 32 vCPUs (AMD EPYC).", "PBEsol single points in VASP, with and without spin, 3 runs (108 to 109 atoms): 1,686 to 2,213 s each on 16 vCPUs (AMD EPYC).", "a search for single sites' forms with the learned potential PET-MAD-S 1.6, which only proposes structures (107 atoms): 310 s on 4 vCPUs (AMD EPYC).", "a search for single sites' forms with the learned potential PET-OMat-S 1.0, which only proposes structures (107 atoms): 157 s on 4 vCPUs (AMD EPYC).", "a r²SCAN relaxation in VASP (107 atoms): 834 s on 32 vCPUs (Intel Xeon).", "a search for the guest's forms at a vacancy with the learned potential PET-OMat-S 1.0, which only proposes structures (108 atoms): 126 s on 8 vCPUs (AMD EPYC).", "a search for the guest's forms at a vacancy with the learned potential PET-MAD-S 1.6, which only proposes structures (108 atoms): 255 s on 8 vCPUs (AMD EPYC)."]}